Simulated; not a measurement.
{"formula": "Ag2WTe4O12", "space_group": "C2/c", "property": "orbital make-up of the electronic states", "method": {"name": "r²SCAN, with Löwdin's projections of the states", "program": "our DFT code", "known_error": "In our tests on 61 crystals, our DFT code and VASP agreed within 0.05 eV on a centre and 1 point on a share nine times in ten, but another choice of orbitals often changes a share by 10 to 60% of itself, and typically moves a centre by 0.1 eV, or by 0.3 for an early metal's d and 0.7 for a metal's p."}, "notes": ["Our DFT code projects the states on free atoms' orbitals, made orthogonal by Löwdin's method, and our own script averages over energy, so counts and shares are approximate.", "A shell's centre is the mean energy of the middle 80% of its filled states, over all its element's atoms, and its marks are the means around their 10% and 90% points. Its count includes its share of the bonds, so a formally empty shell has one too.", "What a shell has below the lowest energy that is counted, as in the 2s bands of N, O and F, is left out, so its count can be short.", "Energies are from the valence-band top, and states are counted down to −12 eV, or −17 for Te 5s. A shell may have gaps between its marks, so its centre is a mean and needn't be a level. Weight in a distant band can pull a mark far out, and the centre too.", "The shares of the highest filled and the lowest empty state are means over any states that are degenerate with them. Those within 0.3 eV can differ, since a flatter band nearby can outweigh that state.", "The rest of the states lies in shells that aren't named, such as most elements' outer s, or in no orbital, as between the atoms. Most metals' empty p shells aren't projected on, so their neighbours' counts and shares take in part of that weight.", "These states are calculated without spin–orbit coupling, which would split Te 5p and W 5d.", "The remaining notes are on the crystal's structure and ground state.", "r²SCAN puts Cu's and Ag's filled d levels too high, so such a compound's gap is typically 0.8 to 1.5 eV too narrow, and can close.", "With spin–orbit coupling a gap in r²SCAN is usually too narrow, so it needn't be nearer the real one than the gap without."], "caution": "The crystal's structure or ground state is in some doubt; see the notes after the results.", "structure": {"cell": {"a": 17.688, "b": 5.711, "c": 11.513, "beta": 104.84}, "sites": [["Ag", "8f", 0.2146, 0.2268, 0.2681], ["W", "4e", 0, 0.338, 0.25], ["Te", "8f", 0.0919, 0.2131, 0.5962], ["Te", "8f", 0.1554, 0.3257, 0.9329], ["O", "8f", 0.0114, 0.3768, 0.6354], ["O", "8f", 0.0219, 0.1417, 0.1447], ["O", "8f", 0.108, 0.4, 0.3346], ["O", "8f", 0.1557, 0.1551, 0.7513], ["O", "8f", 0.1559, 0.4882, 0.5822], ["O", "8f", 0.2457, 0.0685, 0.0727]], "relaxed_in": "r²SCAN", "starting_structure": "a guess, made by putting other elements into another crystal's structure, and relaxing or resizing it with learned potentials"}, "values": {"filled_shells": {"Ag 4d": {"electrons_per_atom": 9.9, "centre_eV": -1.12, "lower_mark_eV": -2.9, "upper_mark_eV": -0.2}, "W 5d": {"electrons_per_atom": 3.1, "centre_eV": -4.87, "lower_mark_eV": -6.8, "upper_mark_eV": -2.8}, "Te 5s": {"electrons_per_atom": 1.4, "centre_eV": -8.53, "lower_mark_eV": -11.4, "upper_mark_eV": -1.3}, "Te 5p": {"electrons_per_atom": 1.9, "centre_eV": -4.76, "lower_mark_eV": -7.0, "upper_mark_eV": -1.4}, "O 2p": {"electrons_per_atom": 5.0, "centre_eV": -3.31, "lower_mark_eV": -6.6, "upper_mark_eV": -1.0}}, "shares_within_0.3_eV_of_the_valence_band_top_percent": {"Ag 4d": 57, "O 2p": 37, "Te 5p": 2, "Te 5s": 2, "the rest": 2}, "shares_within_0.3_eV_of_the_conduction_band_bottom_percent": {"W 5d": 42, "O 2p": 23, "Te 5p": 22, "Te 5s": 1, "the rest": 12}, "shares_of_the_highest_filled_state_percent": {"O 2p": 48, "Ag 4d": 43, "Te 5s": 4, "Te 5p": 3, "the rest": 2}, "shares_of_the_lowest_empty_state_percent": {"W 5d": 40, "Te 5p": 22, "O 2p": 20, "Ag 4d": 1, "the rest": 18}}, "ground_state": {"method": "r²SCAN", "program": "our DFT code", "energy_above_hull_meV_per_atom": 0, "magnetic_order": "none"}, "notes_on_the_results": {"notes": ["The remaining notes are on the crystal's structure and ground state.", "The ground state's band edges weren't searched for again with spin–orbit coupling, so its gap with that may be too wide."]}, "run_times": {"this_property": ["Our DFT code, r²SCAN single point with density of states (38 atoms, 75 k-points, 500-point k-mesh for the density of states): 6.5 min on 16 vCPUs (Intel Xeon)."]}}